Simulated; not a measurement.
{"material": "Cmce Ga(001) on Fd-3m C(111)", "family": "metals on semiconductors and insulators", "design": {"substrate": "C", "film": "Ga", "fit": 1}, "method": "One abrupt interface between two stoichiometric slabs in vacuum, at 0 K, with the film strained to the substrate. Indices are on the axes of each space group's standard setting. Each crystal was relaxed beforehand in r²SCAN+rVV10 in VASP. The learned potential PET-MAD ranked its faces and endings, and with D3 chose the arrangement, and but for magnetic metals and some other magnets set the film's thinning and inner displacements and each slab's far face, which DFT holds as they are. r²SCAN+rVV10 in our DFT code (PAW, 480 eV, dipole correction) relaxed up to 6 Å on each side of the interface, and the same atoms of each slab alone, for up to three pairs of endings. The values are those of the pair with the highest work of separation less the cost of its two cuts, which is the potential's. A bare slab of diamond, Si, Ge or SiC is then run again, as a single point, from parallel spins on its atoms that lack a fourth neighbour. If that lowers it by over 0.02 J/m², the joined cell is run from the same start. A cell that spin lowers by over 0.005 J/m², and leaves with a force of over 0.3 eV/Å, is relaxed again with it, and each cell's lowest state counts. That is done for the first pair of endings, and for any other that trails it by less than the first's bare slabs gain plus 0.15 J/m², and their ranking then counts each joined cell's gain too. Band edges are those of the unstrained bulk crystals in HSE06, plus any spin–orbit shift, lined up by the atoms' potentials in each slab's middle, and followed to the interface along any field there.", "check_against_measurements": {"summary": "The barriers were compared with published measurements on 249 pairs, whatever face was measured and with a pair's two barriers related by its measured gap, and were 0.45 eV off for electrons and 0.53 for holes (root mean square), with the largest misses on wide gaps. Their differences between two substrates under one metal beat predicting none, though for electrons only narrowly without the gaps of over 5 eV, but those between two metals on one substrate didn't: they were 0.44 eV off against 0.38, though 70% of those measured at 0.2 eV or more had the right sign. The works were compared with those of 62 pairs, mostly from liquid drops on ceramics or glass and then raised by 28% (the median by which the solid metals' calculated surface energies exceed their liquids' measured surface tensions), and were 0.76 J/m² too high on average, most of all on nitrides, SiC and diamond, and their differences were worse than predicting none (1.04 against 0.54 J/m²). The dipole is unchecked. Where two metals' barriers were calculated to differ by 0.65 eV or more, the measured difference was typically a third of that, so a ranking of metals is the calculation's, and may not hold in real contacts. The 25 electron barriers that were calculated at 0.6 eV or less, with 1.5 eV or more for holes, were 0.5 eV too low on average. About a fifth of the library was added after this comparison: most of its magnets, ordered alloys and semimetals, every crystal of over 24 atoms, and those with Pr, Nd or a noble gas. Eleven electron barriers with those metals, seven of them Cr's, were then 0.77 eV off, or 0.43 without Cr on BN, which was 2.2 eV too low. Three more were stopped unfinished.", "properties": {"electron barrier": {"bar": "missed, with an error in a change of substrate of 0.63 eV, against a bar of 0.40 and 1.31 for predicting no change", "least_change_taken_as_resolved": "0.65 eV"}, "hole barrier": {"bar": "missed, with an error in a change of substrate of 0.80 eV, against a bar of 0.40 and 1.71 for predicting no change", "least_change_taken_as_resolved": "0.8 eV"}}, "failed": {"a barrier's change between two metals on one substrate": "an error of 0.44 eV, against a bar of 0.40 and 0.38 for predicting no change", "work of separation": "an error in a change of 1.04 J/m², against a bar of 0.45 and 0.54 for predicting no change"}}, "known_limit": "Against measurements of liquid metals on crystals with a gap, this method's works of separation did worse than predicting no change. They are those of ideal, clean faces, and can be many times the measured ones, above all on diamond, SiC and nitrides. Our DFT code often warns that a k-mesh, which is shifted off Γ, lacks the crystal's symmetry. For 107 bulk crystals with that warning, the HSE06 gaps were within 0.1 eV of VASP's. Its effect on the slabs is untested.", "warnings": ["Nothing tests how far the two crystals would react in time, or whether this interface could be grown. Other faces, endings or oxygen contents can give very different values."], "caution": "Some of these results are doubtful; see the notes after them.", "substrate": {"formula": "C", "space_group": "Fd-3m", "lattice_lengths_A": [3.559, 3.559, 3.559], "face": "(111)", "cells_in_the_ending": 1, "outer_planes_before_relaxing": "C, C at 0.5 Å, C at 2.1 Å, C at 2.6 Å", "hse06_gap_eV": 5.3, "r2scan_rvv10_gap_without_spin_orbit_coupling_eV": 4.34, "spin_orbit_coupling_included": false, "bare_ionisation_energy_eV": null, "bare_electron_affinity_eV": null}, "film": {"formula": "Ga", "space_group": "Cmce", "lattice_lengths_A": [4.465, 7.564, 4.483], "face": "(001)", "cells_in_the_ending": 1, "outer_planes_before_relaxing": "Ga, Ga at 0.8 Å, Ga at 2.2 Å, Ga at 3.0 Å", "note": "The lattice lengths are the unstrained crystal's, and the bare levels the strained film's.", "bare_work_function_eV": 4.21}, "fit": "1 cell of Ga(001) on 3 of C(111), with [1-10] along [1-21], in 16.5 Å² and 57 atoms; the film is strained by −0.2% and −2.4% in the plane and +1.8% along its normal", "values": {"electron_barrier_eV": 4.11, "hole_barrier_eV": 1.2, "work_of_separation_J_per_m2": null, "shortest_distance_across_A": 2.02, "interface_dipole_eV": null}, "standard_errors": {}, "definitions": {"electron_barrier_eV": "The substrate's conduction edge less the Fermi level.", "hole_barrier_eV": "The Fermi level less the substrate's valence edge.", "work_of_separation_J_per_m2": "The energy to part the interface into two relaxed slabs, with the film still strained.", "shortest_distance_across_A": "The shortest distance between an atom of the substrate and one of the film.", "interface_dipole_eV": "How far joining raises the film's levels against the substrate's, from where a common vacuum level puts them."}, "search": ["C ends, before relaxing and in one cell of its face, in C, C at 0.5 Å, C at 2.1 Å, C at 2.6 Å", "Ga ends, before relaxing and in one cell of its face, in Ga, Ga at 0.8 Å, Ga at 2.2 Å, Ga at 3.0 Å", "the far face of C, away from the interface, is capped with hydrogen, which the count of atoms includes"], "other_endings": [], "bonding": "shortest distance across 2.02 Å (Ga–C, the film's atom first); contacts within 1.17 times their covalent radii and 0.7 Å of both atoms' shortest: Ga–C 12.2 per nm² at 2.02–2.16 Å", "structure": {"cell_A": [[0.0, 4.359, 0.0], [-3.775, -2.179, 0.0], [0.0, 0.0, 40.96]], "symbols": "C C C C C C C C C C C C C C H C C C C C C C C C C C C C C H C C C C C C C C C C C C C C H Ga Ga Ga Ga Ga Ga Ga Ga Ga Ga Ga Ga", "substrate_atoms": 45, "positions_from_the_learned_potential_A": [[-1.26, 0.73, 7.91], [-2.52, 1.45, 8.4], [-2.52, 1.45, 9.94], [-2.52, -0.0, 10.45], [-2.52, 0.0, 11.99], [-1.26, 0.73, 12.5], [-1.26, 0.73, 14.05], [-2.52, 1.45, 14.56], [-2.52, 1.45, 16.1], [-2.52, 0.0, 16.61], [-2.52, -0.0, 18.16], [-1.26, 0.72, 18.66], [-1.25, 0.73, 20.27], [-2.52, 1.46, 20.7], [-1.26, 0.73, 6.81], [-2.52, 2.91, 7.91], [-3.77, -0.73, 8.4], [-3.77, -0.73, 9.94], [-3.77, 2.18, 10.45], [0.0, 0.0, 11.99], [-2.52, -1.45, 12.5], [-2.52, -1.45, 14.05], [0.0, 1.45, 14.56], [0.0, 1.45, 16.1], [0.0, 0.0, 16.61], [-0.0, 0.0, 18.16], [-2.52, -1.45, 18.66], [-2.53, -1.45, 20.26], [-0.0, 1.45, 20.64], [-2.51, 2.91, 6.81], [-3.77, 0.73, 7.91], [-1.26, 3.63, 8.4], [-1.26, 3.63, 9.94], [-1.26, 2.18, 10.45], [-1.26, 2.18, 11.99], [-0.0, 2.91, 12.5], [-0.0, 2.91, 14.05], [-1.26, -0.73, 14.56], [-1.26, -0.73, 16.1], [-1.26, 2.18, 16.61], [-1.26, 2.18, 18.16], [-0.0, 2.91, 18.66], [-0.0, 2.9, 20.25], [-1.26, 3.63, 20.72], [-3.77, 0.73, 6.81], [-0.11, 2.77, 34.15], [-2.72, 2.75, 34.13], [-1.51, -0.47, 32.11], [-2.7, 1.62, 31.56], [-0.71, 2.6, 29.89], [-3.29, -1.61, 29.17], [-1.41, -0.52, 27.64], [-2.6, 1.52, 26.89], [-0.76, 2.67, 25.28], [-3.37, -1.54, 24.56], [-1.32, -0.71, 22.87], [-2.49, 1.34, 22.73]], "relaxed_positions_A": [[-1.26, 0.73, 7.91], [-2.52, 1.45, 8.4], [-2.52, 1.45, 9.94], [-2.52, -0.0, 10.45], [-2.52, 0.0, 11.99], [-1.26, 0.73, 12.5], [-1.26, 0.73, 14.05], [-2.52, 1.45, 14.56], [-2.52, 1.45, 16.1], [-2.52, 0.0, 16.61], [-2.52, -0.0, 18.16], [-1.26, 0.72, 18.66], [-1.26, 0.73, 20.25], [-2.52, 1.46, 20.71], [-1.26, 0.73, 6.81], [-2.52, 2.91, 7.91], [-3.77, -0.73, 8.4], [-3.77, -0.73, 9.94], [-3.77, 2.18, 10.45], [0.0, 0.0, 11.99], [-2.52, -1.45, 12.5], [-2.52, -1.45, 14.05], [0.0, 1.45, 14.56], [0.0, 1.45, 16.1], [0.0, 0.0, 16.61], [0.0, 0.0, 18.16], [-2.51, -1.45, 18.66], [-2.52, -1.45, 20.25], [0.0, 1.45, 20.61], [-2.51, 2.91, 6.81], [-3.77, 0.73, 7.91], [-1.26, 3.63, 8.4], [-1.26, 3.63, 9.94], [-1.26, 2.18, 10.45], [-1.26, 2.18, 11.99], [0.0, 2.91, 12.5], [0.0, 2.91, 14.05], [-1.26, -0.73, 14.56], [-1.26, -0.73, 16.1], [-1.26, 2.18, 16.61], [-1.26, 2.18, 18.16], [-0.0, 2.91, 18.66], [-0.0, 2.91, 20.25], [-1.25, 3.63, 20.72], [-3.77, 0.73, 6.81], [-0.11, 2.89, 34.16], [-2.72, 2.87, 34.15], [-1.5, -0.35, 32.13], [-2.69, 1.73, 31.58], [-0.7, 2.71, 29.91], [-3.29, -1.5, 29.19], [-1.4, -0.41, 27.66], [-2.61, 1.6, 26.87], [-0.7, 2.63, 25.41], [-3.31, -1.48, 24.51], [-1.27, -0.69, 22.89], [-2.45, 1.36, 22.73]], "largest_force_eV_per_A": 0.158}, "spins_of_the_dangling_bonds": ["from a start with parallel spins, and in our DFT code's spheres, the 3 atoms with dangling bonds on C's joining face keep 0.37 µB when it's bare, and 0.01 to 0.28 µB in the joined cell", "spin on the dangling bonds of its joining face lowers C's bare slab by 1.24 J/m², once it's relaxed again", "starting the dangling bonds with spin lowers the joined cell by 0.15 J/m², once it's relaxed again"], "notes_on_the_results": {"warnings": ["Alone, the slab of C has states deep in its gap, as a face that isn't fully reconstructed does. Its bare levels, the dipole and the work may therefore be far from a real surface's, and so may the line-up where the crystals hardly bond.", "The dangling bonds' spins were started only in the collinear ways that the method names, on structures that were found without them. r²SCAN often favours magnetism too much, and the real face may have none."], "why_null": "Values of bare_ionisation_energy_eV, bare_electron_affinity_eV, work_of_separation_J_per_m2 and interface_dipole_eV that aren't known to be sound are left out."}, "run_times": ["structure search with the learned potential PET-MAD and D3 (57 atoms): 171 s on 16 vCPUs (AMD EPYC).", "r²SCAN+rVV10 potentials and edges of a bulk crystal in our DFT code (2 atoms): 7 s on 16 vCPUs (AMD EPYC).", "HSE06 band edges of a bulk crystal in our DFT code (2 atoms): 4 s on 16 vCPUs (AMD EPYC).", "r²SCAN+rVV10 relaxation of a slab in our DFT code, 4 runs (12 to 57 atoms): 17 to 138 s each on 16 vCPUs (AMD EPYC, Intel Xeon).", "r²SCAN+rVV10 single point of a slab in our DFT code, 3 runs (12 to 57 atoms): 10 to 54 s each on 16 vCPUs (AMD EPYC).", "r²SCAN+rVV10 single point of a slab, from further starts of its spins, in our DFT code, 4 runs (45 to 57 atoms): 70 to 299 s each on 16 vCPUs (AMD EPYC, Intel Xeon).", "r²SCAN+rVV10 relaxation of a slab, from further starts of its spins, in our DFT code, 3 runs (45 to 57 atoms): 72 to 176 s each on 16 vCPUs (AMD EPYC, Intel Xeon).", "HSE06 band edges of C, at listed points and over the zone, in our DFT code (2 atoms): 6 s on 16 vCPUs (AMD EPYC)."]}